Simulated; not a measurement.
{"series": "Diffusion of the Si interstitial along grain boundaries of MoSi2 (C11b)", "what_changes": "the boundary", "about": "These values are gathered from the members' own records, and the series may have further members that aren't given here. A pair of members is compared in the methods that have both. The methods disagree on it if two put it in opposite orders, each by more than any stated margin, and it's otherwise too close to tell if one is within that margin. Signs are counted likewise. A percentage is null where the mean size is within the margin. Agreement between methods doesn't show that they're right.", "quantities": [{"quantity": "migration barrier in the easiest direction, in eV", "methods_and_checks": ["r²SCAN forms and saddles in the DFT code, from a learned potential's search, with the other methods as single points on those structures, scaled to their own lattices. They're at 0 K, with one defect in a small periodic cell. Each migration barrier counts from the lowest state in its own cell, so a boundary that binds the mover can have a higher one than the crystal and still carry more. A migration barrier leaves out the cost of forming the defect. Antisites weren't sought beside a guest, while one of the host's own defects stands for any small group that was found with that atom less or more. Too few measurements could be compared to pass or fail our migration barriers in conducting compounds. The mean error of r²SCAN was 1.56 eV for 3 loosely measured activation energies of guests in films of TiN (205% of their size, with all of ours too high). Such measurements disagree widely, and a film may have open gaps between its grains."], "members": [{"member": "(103)[010] symmetric tilt boundary"}, {"member": "(211) twin boundary", "r²SCAN": 0.9, "PBEsol": 0.95, "RPBE": 0.87}, {"member": "(112)[1-10] symmetric tilt boundary", "r²SCAN": 1.01, "PBEsol": 1.14, "RPBE": 1.01}, {"member": "(114)[1-10] symmetric tilt boundary", "r²SCAN": 0.32, "PBEsol": 0.28, "RPBE": 0.29}]}, {"quantity": "segregation energy of the lowest state, in eV (negative where it's bound)", "methods_and_checks": ["r²SCAN forms and saddles in the DFT code, from a learned potential's search, with the other methods as single points on those structures, scaled to their own lattices. They're at 0 K, with one defect in a small periodic cell. Each migration barrier counts from the lowest state in its own cell, so a boundary that binds the mover can have a higher one than the crystal and still carry more. A migration barrier leaves out the cost of forming the defect. Antisites weren't sought beside a guest, while one of the host's own defects stands for any small group that was found with that atom less or more. Too few measurements could be compared to pass or fail our migration barriers in conducting compounds. The mean error of r²SCAN was 1.56 eV for 3 loosely measured activation energies of guests in films of TiN (205% of their size, with all of ours too high). Such measurements disagree widely, and a film may have open gaps between its grains. The perfect crystal's energy, from which a segregation energy counts, is corrected to a cell of 432 sites, by a method's own change there, or else by that of r²SCAN (or RPBE, for RPBE+D4). In MoSi2 and WSi2 a defect's energy can converge slowly with the cell's size. So a weak binding's sign may differ at a lower coverage. "], "members": [{"member": "(103)[010] symmetric tilt boundary", "r²SCAN": -0.12, "PBEsol": -0.21, "RPBE": -0.28}, {"member": "(211) twin boundary", "r²SCAN": -3.3, "PBEsol": -3.44, "RPBE": -3.28}, {"member": "(112)[1-10] symmetric tilt boundary", "r²SCAN": -3.84, "PBEsol": -4.1, "RPBE": -3.77}, {"member": "(114)[1-10] symmetric tilt boundary", "r²SCAN": -3.12, "PBEsol": -3.25, "RPBE": -3.08}], "agreement": {"all methods": {"on_each_member's_sign": {"agree": 4, "disagree": 0}, "on_each_pair's_order": {"agree": 6, "disagree": 0}}, "PBEsol against r²SCAN": {"on_each_member's_sign": {"agree": 4, "disagree": 0}, "on_each_pair's_order": {"agree": 6, "disagree": 0}, "mean_difference": -0.155, "mean_absolute_difference_as_percent_of_the_mean_size": 6.0, "mean_absolute_difference_in_changes_between_members_as_percent_of_their_mean_size": 4.6}, "RPBE against r²SCAN": {"on_each_member's_sign": {"agree": 4, "disagree": 0}, "on_each_pair's_order": {"agree": 6, "disagree": 0}, "mean_difference": -0.0075, "mean_absolute_difference_as_percent_of_the_mean_size": 2.8, "mean_absolute_difference_in_changes_between_members_as_percent_of_their_mean_size": 6.3}}}, {"quantity": "migration barrier in the easiest direction less the perfect crystal's, in eV", "methods_and_checks": ["r²SCAN forms and saddles in the DFT code, from a learned potential's search, with the other methods as single points on those structures, scaled to their own lattices. They're at 0 K, with one defect in a small periodic cell. Each migration barrier counts from the lowest state in its own cell, so a boundary that binds the mover can have a higher one than the crystal and still carry more. A migration barrier leaves out the cost of forming the defect. Antisites weren't sought beside a guest, while one of the host's own defects stands for any small group that was found with that atom less or more. Too few measurements could be compared to pass or fail our migration barriers in conducting compounds. The mean error of r²SCAN was 1.56 eV for 3 loosely measured activation energies of guests in films of TiN (205% of their size, with all of ours too high). Such measurements disagree widely, and a film may have open gaps between its grains."], "members": [{"member": "(103)[010] symmetric tilt boundary"}, {"member": "(211) twin boundary", "PBEsol": 0.54}, {"member": "(112)[1-10] symmetric tilt boundary", "r²SCAN": 0.59, "PBEsol": 0.72, "RPBE": 0.62}, {"member": "(114)[1-10] symmetric tilt boundary", "r²SCAN": -0.1, "PBEsol": -0.13, "RPBE": -0.09}]}, {"quantity": "activation energy of that mover's dilute flux in the easiest direction less the perfect crystal's, in eV (with the segregation energy counted)", "methods_and_checks": ["r²SCAN forms and saddles in the DFT code, from a learned potential's search, with the other methods as single points on those structures, scaled to their own lattices. They're at 0 K, with one defect in a small periodic cell. Each migration barrier counts from the lowest state in its own cell, so a boundary that binds the mover can have a higher one than the crystal and still carry more. A migration barrier leaves out the cost of forming the defect. Antisites weren't sought beside a guest, while one of the host's own defects stands for any small group that was found with that atom less or more. Too few measurements could be compared to pass or fail our migration barriers in conducting compounds. The mean error of r²SCAN was 1.56 eV for 3 loosely measured activation energies of guests in films of TiN (205% of their size, with all of ours too high). Such measurements disagree widely, and a film may have open gaps between its grains. The perfect crystal's energy, from which a segregation energy counts, is corrected to a cell of 432 sites, by a method's own change there, or else by that of r²SCAN (or RPBE, for RPBE+D4). In MoSi2 and WSi2 a defect's energy can converge slowly with the cell's size. So a weak binding's sign may differ at a lower coverage. "], "members": [{"member": "(103)[010] symmetric tilt boundary", "PBEsol": -0.14, "RPBE": -0.2}, {"member": "(211) twin boundary", "r²SCAN": -2.82, "PBEsol": -2.9, "RPBE": -2.79}, {"member": "(112)[1-10] symmetric tilt boundary", "r²SCAN": -3.25, "PBEsol": -3.38, "RPBE": -3.14}, {"member": "(114)[1-10] symmetric tilt boundary", "r²SCAN": -3.21, "PBEsol": -3.39, "RPBE": -3.17}]}]}